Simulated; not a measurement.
{"formula": "BaAl2GeS6", "space_group": "P1", "property": "band gap", "method": {"name": "HSE06, without phonons or spin–orbit coupling, but for the values that name the coupling", "program": "dft", "known_error": "In our tests on 150 semiconductors to which it gave 1 to 4 eV, HSE06 missed the measured gap by 0.3 eV on average, and was up to about 1 eV too narrow in ionic ones."}, "notes": ["HSE06's band edges were sought on its k-mesh, at points where the ground state's bands lie at or near their edges, and where its own levels pointed to a narrower gap. So a place that symmetry doesn't fix is usually taken from those bands, and is only rough.", "Coordinates of k are in the reciprocal axes of the conventional cell."], "values": {"band_gap_eV": 3.88, "gap_type": "indirect", "valence_top_at": "near k = (0.29, 0.29, 0.22)", "conduction_bottom_at": "zone-boundary point k = (0, 0.5, −0.5)", "least_direct_gap_eV": 4.0, "least_direct_gap_at": "zone-boundary point k = (0.5, 0, −0.5)", "band_gap_with_spin_orbit_eV": 3.88}, "structure": {"cell": {"a": 6.237, "b": 6.273, "c": 6.379, "alpha": 99.54, "beta": 102.23, "gamma": 99.3}, "sites": [["Ba", "1a", 0, 0, 0], ["Al", "1a", 0.2039, 0.4771, 0.5888], ["Al", "1a", 0.4669, 0.6142, 0.1742], ["Ge", "1a", 0.6193, 0.1909, 0.4481], ["S", "1a", 0.1377, 0.5661, 0.2599], ["S", "1a", 0.2957, 0.1409, 0.5404], ["S", "1a", 0.4289, 0.7396, 0.8628], ["S", "1a", 0.5686, 0.2819, 0.1229], ["S", "1a", 0.7464, 0.8777, 0.4145], ["S", "1a", 0.8879, 0.4154, 0.7156]], "relaxed_in": "r²SCAN", "starting_structure": "a guess, made by putting other elements into another crystal's structure, and relaxing or resizing it with learned potentials"}, "ground_state": {"method": "r²SCAN", "program": "dft", "energy_above_hull_meV_per_atom": 6, "band_gap_eV": 3.21, "magnetic_order": "none"}, "notes_on_the_results": {"notes": ["Spin–orbit coupling doesn't change the gap in r²SCAN on this structure, and so is taken not to change HSE06's."]}, "run_times": {"this_property": ["HSE06 single point with band energies (10 atoms, 3×3×3 k-mesh, bands at 10 k-points): 28 s on 16 vCPUs (AMD EPYC).", "r²SCAN+SOC single point with band energies (10 atoms, 48 k-points, with a search for the band edges over many further k-points): 49 s on 16 vCPUs (AMD EPYC).", "Together these used 21 vCPU-minutes.", "Of these, the runs added for a study of the band edges with spin–orbit coupling (methods run: r²SCAN+SOC) used 13 vCPU-minutes.", "A calculation may also rest on runs that weren't added for it."]}}